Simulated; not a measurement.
{"series": "Adsorption of the compounds MBr4 on hydroxylated anatase TiO₂(001), with 4.7 terminal OH per nm²", "what_changes": "the central atom M", "about": "These values are gathered from the members' own records, and the series may have further members that aren't given here. A pair of members is compared in the methods that have both. The methods disagree on it if two put it in opposite orders, each by more than any stated margin, and it's otherwise too close to tell if one is within that margin. Signs are counted likewise. A percentage is null where the mean size is within the margin. Agreement between methods doesn't show that they're right.", "quantities": [{"quantity": "adsorption energy, in eV", "methods_and_checks": ["Plane-wave PAW DFT, with one adsorbate in a periodic slab's cell. A learned potential proposed the poses, r²SCAN+rVV10 relaxed the best, and the other functionals took its lowest structure, which they relaxed again on metals and left as it was elsewhere, so another form may be lower in them. Each value is for the lowest structure found in which the adsorbate stays whole, counted from the clean slab and the free adsorbate, and is negative for binding. A member that reacted in every start, or in effect in its lowest structure, is missing. Reactions weren't searched for and no barrier was calculated, so a member with no remark on a lower product may be only metastable too. Members can also differ in their cell, as each one's coverage shows, and unlike surfaces in their slab's thickness and in how fully they're ended."], "members": [{"member": "SiBr4", "note": "0.8 per nm²; Br bonded to the surface's Ti at 2.63 Å, hydrogen-bonded; its class is unchecked against measurements", "r²SCAN+rVV10": -0.65, "rev-vdW-DF2": -0.33, "RPBE-D3": -0.2, "HSE06-D3": -0.82, "ωB97M-V": -0.67}, {"member": "TiBr4", "note": "0.8 per nm²; Ti bonded to the surface's O at 1.83 Å, hydrogen-bonded; its class is unchecked against measurements", "r²SCAN+rVV10": -0.95, "rev-vdW-DF2": -0.56, "RPBE-D3": -0.44, "HSE06-D3": -1.26, "ωB97M-V": -1.06}, {"member": "HfBr4", "note": "0.8 per nm²; Hf bonded to the surface's O at 2.08 Å, hydrogen-bonded; its class is unchecked against measurements", "r²SCAN+rVV10": -1.89, "rev-vdW-DF2": -1.26, "RPBE-D3": -0.73, "HSE06-D3": -1.97, "ωB97M-V": -2.05}], "agreement": {"margin": 0.05, "all methods": {"on_each_member's_sign": {"agree": 3, "disagree": 0}, "on_each_pair's_order": {"agree": 3, "disagree": 0}}, "rev-vdW-DF2 against r²SCAN+rVV10": {"on_each_member's_sign": {"agree": 3, "disagree": 0}, "on_each_pair's_order": {"agree": 3, "disagree": 0}, "mean_difference": 0.447, "mean_absolute_difference_as_percent_of_the_mean_size": 38.4, "mean_absolute_difference_in_changes_between_members_as_percent_of_their_mean_size": 25.0}, "RPBE-D3 against r²SCAN+rVV10": {"on_each_member's_sign": {"agree": 3, "disagree": 0}, "on_each_pair's_order": {"agree": 3, "disagree": 0}, "mean_difference": 0.707, "mean_absolute_difference_as_percent_of_the_mean_size": 60.7, "mean_absolute_difference_in_changes_between_members_as_percent_of_their_mean_size": 57.3}, "HSE06-D3 against r²SCAN+rVV10": {"on_each_member's_sign": {"agree": 3, "disagree": 0}, "on_each_pair's_order": {"agree": 3, "disagree": 0}, "mean_difference": -0.187, "mean_absolute_difference_as_percent_of_the_mean_size": 16.0, "mean_absolute_difference_in_changes_between_members_as_percent_of_their_mean_size": 18.5}, "ωB97M-V against r²SCAN+rVV10": {"on_each_member's_sign": {"agree": 3, "disagree": 0}, "on_each_pair's_order": {"agree": 3, "disagree": 0}, "mean_difference": -0.0967, "mean_absolute_difference_as_percent_of_the_mean_size": 8.3, "mean_absolute_difference_in_changes_between_members_as_percent_of_their_mean_size": 11.3}}}]}